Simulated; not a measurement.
{"series": "Diffusion of the host's own atoms along grain boundaries of Al (fcc)", "what_changes": "the boundary", "about": "These values are gathered from the members' own records, and the series may have further members that aren't given here. A pair of members is compared in the methods that have both. The methods disagree on it if two put it in opposite orders, each by more than any stated margin, and it's otherwise too close to tell if one is within that margin. Signs are counted likewise. A percentage is null where the mean size is within the margin. Agreement between methods doesn't show that they're right.", "quantities": [{"quantity": "activation energy in the easiest direction, in eV", "methods_and_checks": ["r²SCAN forms and saddles in the DFT code, from a learned potential's search, with the other methods as single points on those structures, scaled to their own lattices. They're at 0 K, with one defect in a small periodic cell. Each activation energy counts from the lowest state in its own cell, so a boundary that binds the mover can have a higher one than the crystal and still carry more. H, B, C, N and O were made to travel only as interstitials. This sort missed its lab check, of activation energies in metals. Differences between guests in one metal were off by 0.41 eV, or 148% of their measured size. Differences between metals' self-diffusion were off by 0.50 eV, or 54% of their measured size. Most guests' measurements are of the triple product, which includes segregation, and were compared with the route's top over the guest in the perfect crystal. The median of three of our higher-energy boundaries stood for a polycrystal. Each was taken in its easiest direction, though a real polycrystal needs the harder ones too."], "members": [{"member": "Σ3 (111)[1-10] symmetric tilt boundary", "r²SCAN": 1.43, "PBEsol": 1.29, "RPBE": 1.15}, {"member": "Σ11 (113)[1-10] symmetric tilt boundary", "r²SCAN": 0.91, "PBEsol": 0.88, "RPBE": 0.77}, {"member": "Σ5 (001) twist boundary", "r²SCAN": 0.69, "PBEsol": 0.58, "RPBE": 0.54}, {"member": "Σ3 (112)[1-10] symmetric tilt boundary", "r²SCAN": 0.98, "PBEsol": 0.93, "RPBE": 0.83}, {"member": "Σ9 (114)[1-10] symmetric tilt boundary", "r²SCAN": 0.61, "PBEsol": 0.55, "RPBE": 0.47}, {"member": "Σ11 (332)[1-10] symmetric tilt boundary", "r²SCAN": 0.93, "PBEsol": 0.81, "RPBE": 0.74}, {"member": "Σ9 (221)[1-10] symmetric tilt boundary", "r²SCAN": 0.88, "PBEsol": 0.75, "RPBE": 0.7}, {"member": "Σ19 (331)[1-10] symmetric tilt boundary", "r²SCAN": 0.8, "PBEsol": 0.66, "RPBE": 0.63}, {"member": "Σ5 (310)[001] symmetric tilt boundary", "r²SCAN": 0.69, "PBEsol": 0.55, "RPBE": 0.52}, {"member": "Σ7 (321)[-111] symmetric tilt boundary", "r²SCAN": 0.75, "PBEsol": 0.76, "RPBE": 0.67}, {"member": "Σ5 (210)[001] symmetric tilt boundary", "r²SCAN": 0.7, "PBEsol": 0.51, "RPBE": 0.49}, {"member": "Σ13 (510)[001] symmetric tilt boundary", "note": "For the Al interstitial, at the boundary: in this narrow cell it can travel through its periodic image, by a closed row of displaced atoms or by leaving a part of itself behind, which is no lone defect's route. Such forms, and the hops whose proposed paths do so, were set aside. ", "r²SCAN": 0.18, "PBEsol": 0.13, "RPBE": 0.12}], "agreement": {"margin": 0.05, "all methods": {"on_each_member's_sign": {"agree": 12, "disagree": 0}, "on_each_pair's_order": {"agree": 51, "disagree": 0, "too_close_to_tell": 15}}, "PBEsol against r²SCAN": {"on_each_member's_sign": {"agree": 12, "disagree": 0}, "on_each_pair's_order": {"agree": 51, "disagree": 0, "too_close_to_tell": 15}, "mean_difference": -0.0958, "mean_absolute_difference_as_percent_of_the_mean_size": 12.3, "mean_absolute_difference_in_changes_between_members_as_percent_of_their_mean_size": 22.0}, "RPBE against r²SCAN": {"on_each_member's_sign": {"agree": 12, "disagree": 0}, "on_each_pair's_order": {"agree": 54, "disagree": 0, "too_close_to_tell": 12}, "mean_difference": -0.16, "mean_absolute_difference_as_percent_of_the_mean_size": 20.1, "mean_absolute_difference_in_changes_between_members_as_percent_of_their_mean_size": 20.6}}}, {"quantity": "activation energy in the easiest direction less the perfect crystal's, in eV", "methods_and_checks": ["r²SCAN forms and saddles in the DFT code, from a learned potential's search, with the other methods as single points on those structures, scaled to their own lattices. They're at 0 K, with one defect in a small periodic cell. Each activation energy counts from the lowest state in its own cell, so a boundary that binds the mover can have a higher one than the crystal and still carry more. H, B, C, N and O were made to travel only as interstitials. This sort missed its lab check, of activation energies in metals. Differences between guests in one metal were off by 0.41 eV, or 148% of their measured size. Differences between metals' self-diffusion were off by 0.50 eV, or 54% of their measured size. Most guests' measurements are of the triple product, which includes segregation, and were compared with the route's top over the guest in the perfect crystal. The median of three of our higher-energy boundaries stood for a polycrystal. Each was taken in its easiest direction, though a real polycrystal needs the harder ones too."], "members": [{"member": "Σ3 (111)[1-10] symmetric tilt boundary", "r²SCAN": -0.09, "PBEsol": -0.1, "RPBE": -0.09}, {"member": "Σ11 (113)[1-10] symmetric tilt boundary", "r²SCAN": -0.6, "PBEsol": -0.51, "RPBE": -0.47}, {"member": "Σ5 (001) twist boundary", "r²SCAN": -0.82, "PBEsol": -0.81, "RPBE": -0.71}, {"member": "Σ3 (112)[1-10] symmetric tilt boundary", "r²SCAN": -0.53, "PBEsol": -0.46, "RPBE": -0.41}, {"member": "Σ9 (114)[1-10] symmetric tilt boundary", "r²SCAN": -0.9, "PBEsol": -0.84, "RPBE": -0.77}, {"member": "Σ11 (332)[1-10] symmetric tilt boundary", "r²SCAN": -0.59, "PBEsol": -0.58, "RPBE": -0.51}, {"member": "Σ9 (221)[1-10] symmetric tilt boundary", "r²SCAN": -0.63, "PBEsol": -0.64, "RPBE": -0.55}, {"member": "Σ19 (331)[1-10] symmetric tilt boundary", "r²SCAN": -0.71, "PBEsol": -0.73, "RPBE": -0.61}, {"member": "Σ5 (310)[001] symmetric tilt boundary", "r²SCAN": -0.83, "PBEsol": -0.84, "RPBE": -0.72}, {"member": "Σ7 (321)[-111] symmetric tilt boundary", "r²SCAN": -0.76, "PBEsol": -0.63, "RPBE": -0.57}, {"member": "Σ5 (210)[001] symmetric tilt boundary", "r²SCAN": -0.81, "PBEsol": -0.88, "RPBE": -0.76}, {"member": "Σ13 (510)[001] symmetric tilt boundary", "note": "For the Al interstitial, at the boundary: in this narrow cell it can travel through its periodic image, by a closed row of displaced atoms or by leaving a part of itself behind, which is no lone defect's route. Such forms, and the hops whose proposed paths do so, were set aside. ", "r²SCAN": -1.34, "PBEsol": -1.26, "RPBE": -1.12}], "agreement": {"margin": 0.05, "all methods": {"on_each_member's_sign": {"agree": 12, "disagree": 0}, "on_each_pair's_order": {"agree": 52, "disagree": 0, "too_close_to_tell": 14}}, "PBEsol against r²SCAN": {"on_each_member's_sign": {"agree": 12, "disagree": 0}, "on_each_pair's_order": {"agree": 52, "disagree": 0, "too_close_to_tell": 14}, "mean_difference": 0.0275, "mean_absolute_difference_as_percent_of_the_mean_size": 6.6, "mean_absolute_difference_in_changes_between_members_as_percent_of_their_mean_size": 21.7}, "RPBE against r²SCAN": {"on_each_member's_sign": {"agree": 12, "disagree": 0}, "on_each_pair's_order": {"agree": 55, "disagree": 0, "too_close_to_tell": 11}, "mean_difference": 0.11, "mean_absolute_difference_as_percent_of_the_mean_size": 15.3, "mean_absolute_difference_in_changes_between_members_as_percent_of_their_mean_size": 21.2}}}]}